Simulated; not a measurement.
{"property": "segregation of a dopant, solute or vacancy to a planar fault", "host": "GaN", "host_structure": "wurtzite", "fault": "prismatic stacking fault on (1 1 -2 0), with a shift of 1/2[1 -1 0 1]", "guest": "interstitial Na, at a charge of +1", "series": ["Interstitials at the prismatic stacking fault on (1 1 -2 0), with a shift of 1/2[1 -1 0 1] in wurtzite GaN"], "definition": "A segregation energy is that of the cell with the guest at a site, less that with it at the reference, 12.0 Å from the fault's middle. A negative one means that the fault binds the guest. The cell has a uniform background of opposite charge, and no free carriers. The record is for this charge alone, which needn't be the stable one.", "method": "r²SCAN, with plane waves and PAW, in a fixed periodic cell of 240 sites, in which the faults lie 24 Å apart and the guest 10.4 Å from its images. The learned potential PET-MAD, which knows no charge, relaxed 52 starts, in the empty spheres and bonds near the fault and far from it. r²SCAN relaxed every atom from 25 starts, among them the potential's lowest forms, shaken and without symmetry. The plane waves faded out smoothly about a cutoff of 510 eV, with Gaussian smearing of 0.01 eV, and energies are taken to zero width. The k-mesh was 2×2×1, shifted off Γ. The DFT code's search for lower electronic states ran on each final structure, and included magnetic ones. HSE06 and PBEsol repeated the main sites as single points on r²SCAN's structures, at 480 and 480 eV. The structures were scaled by 1.000 for PBEsol, which brings the pure host to that functional's own volume. There is no spin–orbit coupling, and no vibration or temperature. Neighbours are listed out to 2.37 Å, or to 1.22 times the nearest one's distance if that is more.", "known_errors": "No segregation energy has been checked against a measurement. Wider or longer cells moved ten guests' energies by 0.003 eV (3%) on average, and at most by 0.019. A search with about three times the starts, and harder shakes, changed one of 32 cases drawn at random by over 0.01 eV: an interstitial H, by 0.08. None of those guests had a lone pair.", "segregation_energy_on_the_lowest_site_found_in_the_fault's_own_layers_eV": {"r2SCAN": -2.578, "HSE06": -2.587, "PBEsol": -2.524}, "agreement": "The methods agree on the sign. They span 0.063, or 2% of their mean size.", "sites": [{"height_ang": 0.0, "segregation_energy_eV": {"r2SCAN": -2.578, "HSE06": -2.587, "PBEsol": -2.524}, "r2SCAN": {"neighbours_ang": "2 N at 2.280, 2 Ga at 2.489, 2 N at 2.526, 2 Ga at 2.745", "bader_charge_e": 0.82, "gap_on_a_mesh_that_misses_the_band_edges_eV": 3.12}}, {"height_ang": 1.56, "segregation_energy_eV": {"r2SCAN": -1.8}, "r2SCAN": {"neighbours_ang": "2 N at 2.322, 1 N at 2.464, 1 N at 2.482, 2 Ga at 2.516, 2 Ga at 2.705, 1 N at 2.773, 1 N at 2.796, 1 Ga at 2.805, 1 Ga at 2.830", "bader_charge_e": 0.82, "gap_on_a_mesh_that_misses_the_band_edges_eV": 3.07}}, {"height_ang": 2.43, "segregation_energy_eV": {"r2SCAN": -0.111}, "r2SCAN": {"neighbours_ang": "2 N at 2.145, 1 N at 2.168, 1 Ga at 2.282, 1 Ga at 2.287, 1 Ga at 2.303, 1 N at 2.351, 1 N at 2.383, 1 N at 2.411, 1 Ga at 2.579, 1 Ga at 2.590, 1 Ga at 2.610", "bader_charge_e": 0.79, "gap_on_a_mesh_that_misses_the_band_edges_eV": 3.05}}, {"height_ang": -4.08, "segregation_energy_eV": {"r2SCAN": 0.013}, "r2SCAN": {"neighbours_ang": "2 N at 2.129, 1 N at 2.134, 2 Ga at 2.272, 1 Ga at 2.281, 1 N at 2.377, 1 N at 2.389, 1 N at 2.400, 1 Ga at 2.566, 2 Ga at 2.573", "bader_charge_e": 0.79, "gap_on_a_mesh_that_misses_the_band_edges_eV": 3.08}}, {"height_ang": 5.67, "segregation_energy_eV": {"r2SCAN": 0.022}, "r2SCAN": {"neighbours_ang": "2 N at 2.132, 1 N at 2.138, 3 Ga at 2.275, 1 N at 2.385, 1 N at 2.394, 1 N at 2.400, 3 Ga at 2.567", "bader_charge_e": 0.79, "gap_on_a_mesh_that_misses_the_band_edges_eV": 3.06}}, {"height_ang": -8.85, "segregation_energy_eV": {"r2SCAN": 0.001}, "r2SCAN": {"neighbours_ang": "3 N at 2.134, 3 Ga at 2.277, 1 N at 2.386, 2 N at 2.395, 1 Ga at 2.565, 2 Ga at 2.570", "bader_charge_e": 0.79, "gap_on_a_mesh_that_misses_the_band_edges_eV": 3.04}}, {"height_ang": -10.44, "segregation_energy_eV": {"r2SCAN": 0.001}, "r2SCAN": {"neighbours_ang": "3 N at 2.134, 3 Ga at 2.277, 1 N at 2.386, 2 N at 2.396, 1 Ga at 2.565, 2 Ga at 2.570", "bader_charge_e": 0.79, "gap_on_a_mesh_that_misses_the_band_edges_eV": 3.03}}, {"height_ang": 12.03, "role": "the reference", "stands_at_eV": 0.0, "r2SCAN": {"neighbours_ang": "3 N at 2.134, 3 Ga at 2.277, 1 N at 2.386, 2 N at 2.395, 1 Ga at 2.565, 2 Ga at 2.570", "bader_charge_e": 0.79, "gap_on_a_mesh_that_misses_the_band_edges_eV": 3.03}}], "clean_fault_r2SCAN": {"energy_mJ_per_m2": 1021, "expansion_along_the_normal_ang": 0.185, "volume_for_each_site_ang3": 11.47}, "perfect_crystal_r2SCAN": {"space_group": "P6_3mc (186)", "unstrained_cell_to_which_the_indices_refer": {"a_ang": 3.184, "b_ang": 3.184, "c_ang": 5.184, "alpha": 90.0, "beta": 90.0, "gamma": 120.0}, "bulk_modulus_at_fixed_shape_and_sites_GPa": 197, "unstrained_gap_eV": 2.37}, "structures_r2SCAN": {"about": "The atoms are those nearest the guest, in Å from it, with z along the fault's normal.", "cell_ang": [[10.369, 0.0, 0.0], [0.0, 11.029, 0.0], [-2.592, 0.0, 24.063]], "at_a_height_of_0.0_ang": ["Na 0.000 0.000 0.000", "N -0.981 -1.836 -0.931", "N -0.981 1.836 0.930", "Ga 0.996 -2.027 -1.047", "Ga 0.996 2.027 1.047", "N 1.567 1.777 -0.874", "N 1.567 -1.777 0.873", "Ga -1.695 1.934 -0.961", "Ga -1.695 -1.934 0.961", "N -0.996 -0.916 2.440", "N -0.996 0.917 -2.441", "Ga 0.964 0.915 -2.499", "Ga 0.964 -0.915 2.498", "N 1.585 0.937 2.495", "N 1.584 -0.936 -2.495", "Ga -1.659 0.923 2.484", "Ga -1.659 -0.923 -2.484"], "at_the_reference": ["Na 0.000 0.000 0.000", "N -1.020 -1.873 0.000", "N -1.019 0.937 1.624", "N -1.019 0.937 -1.625", "Ga 1.027 -2.032 0.000", "Ga 1.027 1.010 -1.763", "Ga 1.027 1.010 1.763", "N 1.552 1.812 0.000", "N 1.551 -0.915 1.579", "N 1.551 -0.915 -1.579", "Ga -1.717 1.906 0.000", "Ga -1.716 -0.955 1.658", "Ga -1.716 -0.955 -1.658"]}, "run_times": ["r²SCAN relaxation of the perfect crystal, in the DFT code (4 atoms): 12 s on 8 vCPUs (AMD EPYC).", "a search of a boundary's structures on the learned potential PET-MAD (60 atoms): 46 s on 16 vCPUs (AMD EPYC).", "r²SCAN relaxation of a fault, with single points of it and of the perfect crystal, in the DFT code (60 atoms): 368 s on 16 vCPUs (AMD EPYC).", "a search of a guest's sites and forms on the learned potential PET-MAD (240 atoms): 405 s on 16 vCPUs (Intel Xeon).", "r²SCAN runs of the wide cell without a guest, in the DFT code, 2 runs (240 atoms): 34 to 142 s each on 16 vCPUs (AMD EPYC, Intel Xeon).", "r²SCAN relaxation and single point of a guest at one site, in the DFT code, 25 runs (241 atoms): 330 to 2,140 s each on 16 vCPUs (AMD EPYC, AMD EPYC 9R45, Intel Xeon, Intel Xeon 6975P-C).", "HSE06 single points on r²SCAN's structures, in the DFT code (241 atoms): 53 s on one H100.", "PBEsol search for the perfect crystal's volume, in the DFT code (4 atoms): 4 s on 8 vCPUs (AMD EPYC).", "PBEsol single points on r²SCAN's structures, in the DFT code, 2 runs (241 atoms): 275 to 529 s each on 16 vCPUs (Intel Xeon)."]}